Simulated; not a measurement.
{"series": "Wet etching by F⁻, with 3 further water molecules: SiF₂ in a ring of NH and SiH₂", "what_changes": "the ring's size", "about": "These values are gathered from the members' own records, and the series may have further members that aren't given here. A pair of members is compared in the methods that have both. The methods disagree on it if two put it in opposite orders, each by more than any stated margin, and it's otherwise too close to tell if one is within that margin. Signs are counted likewise. A percentage is null where the mean size is within the margin. Agreement between methods doesn't show that they're right.", "quantities": [{"quantity": "the free-energy barrier at 25 °C, in kJ/mol, as the largest rise from the separate reactants, their complex or an intermediate", "methods_and_checks": ["Each cluster is a free molecule, whose name gives the bond that breaks after a dash, or as atoms 1 and 2 of its SMILES, and one step's rate isn't a film's etch rate. The functionals' values are def2-TZVPD single points by PySCF 2.15.1, in SMD water unless another continuum is named, on B3LYP-D4's structures, which a learned potential proposed, and with B3LYP-D4's vibrations. Any CCSD(T) is Psi4 1.11's DLPNO, with MP2's correction to the basis limit and ωB97M-V's solvation. The separate reactants are the cluster alone, and the etchant with its waters, each at 1 mol/L but for water, which is pure. Every method's barrier is along the path whose top is the lowest found by ωB97M-V, though it may start from a minimum beside that path, and every method's highest free energy is on that same path, which needn't be the lowest by the other methods. These calculations missed their check against measurements. ωB97M-V's barriers are 13 kJ/mol (17%) off on average for molecules in water, and order 49 of 53 clearly different pairs rightly, but its differences are about as far off as the measured ones are large. Against films' etch rates it's 27 kJ/mol (30%) off for Si, Ge and their compounds, and 44 (54%) too low for metals' oxides. It orders only 24 of 35 clear pairs of films rightly, and wrongly makes nitride faster than silica in dilute HF, and Ge slower than Si in H₂O₂."], "members": [{"member": "SiF₂–NH in the ring SiF₂NH(SiH₂NH)", "note": "Associative.", "ωB97M-V": 31.5, "PBE0-D3(BJ)": 34.0, "r²SCAN-D4": 27.3, "LC-ωPBE-D3(BJ)": 36.9, "CCSD(T)": 33.8, "ωB97M-V in C-PCM": 33.8}, {"member": "SiF₂–NH in the ring SiF₂NH(SiH₂NH)₂", "note": "Associative.", "ωB97M-V": 71.8, "PBE0-D3(BJ)": 76.6, "r²SCAN-D4": 70.5, "LC-ωPBE-D3(BJ)": 76.5, "ωB97M-V in C-PCM": 65.8}, {"member": "SiF₂–NH in the ring SiF₂NH(SiH₂NH)₃", "note": "Associative.", "ωB97M-V": 64.3, "PBE0-D3(BJ)": 67.0, "r²SCAN-D4": 62.8, "LC-ωPBE-D3(BJ)": 63.2, "ωB97M-V in C-PCM": 68.9}], "agreement": {"margin": 4.0, "all methods": {"on_each_member's_sign": {"agree": 3, "disagree": 0}, "on_each_pair's_order": {"agree": 2, "disagree": 0, "too_close_to_tell": 1}}, "PBE0-D3(BJ) against ωB97M-V": {"on_each_member's_sign": {"agree": 3, "disagree": 0}, "on_each_pair's_order": {"agree": 3, "disagree": 0}, "mean_difference": 3.33, "mean_absolute_difference_as_percent_of_the_mean_size": 6.0, "mean_absolute_difference_in_changes_between_members_as_percent_of_their_mean_size": 5.7}, "r²SCAN-D4 against ωB97M-V": {"on_each_member's_sign": {"agree": 3, "disagree": 0}, "on_each_pair's_order": {"agree": 3, "disagree": 0}, "mean_difference": -2.33, "mean_absolute_difference_as_percent_of_the_mean_size": 4.2, "mean_absolute_difference_in_changes_between_members_as_percent_of_their_mean_size": 7.2}, "LC-ωPBE-D3(BJ) against ωB97M-V": {"on_each_member's_sign": {"agree": 3, "disagree": 0}, "on_each_pair's_order": {"agree": 3, "disagree": 0}, "mean_difference": 3.0, "mean_absolute_difference_as_percent_of_the_mean_size": 6.7, "mean_absolute_difference_in_changes_between_members_as_percent_of_their_mean_size": 16.1}, "ωB97M-V in C-PCM against ωB97M-V": {"on_each_member's_sign": {"agree": 3, "disagree": 0}, "on_each_pair's_order": {"agree": 2, "disagree": 0, "too_close_to_tell": 1}, "mean_difference": 0.3, "mean_absolute_difference_as_percent_of_the_mean_size": 7.7, "mean_absolute_difference_in_changes_between_members_as_percent_of_their_mean_size": 26.3}}}, {"quantity": "the path's highest free energy above the separate reactants at 25 °C, in kJ/mol", "methods_and_checks": ["Each cluster is a free molecule, whose name gives the bond that breaks after a dash, or as atoms 1 and 2 of its SMILES, and one step's rate isn't a film's etch rate. The functionals' values are def2-TZVPD single points by PySCF 2.15.1, in SMD water unless another continuum is named, on B3LYP-D4's structures, which a learned potential proposed, and with B3LYP-D4's vibrations. Any CCSD(T) is Psi4 1.11's DLPNO, with MP2's correction to the basis limit and ωB97M-V's solvation. The separate reactants are the cluster alone, and the etchant with its waters, each at 1 mol/L but for water, which is pure. Every method's barrier is along the path whose top is the lowest found by ωB97M-V, though it may start from a minimum beside that path, and every method's highest free energy is on that same path, which needn't be the lowest by the other methods. These calculations missed their check against measurements. ωB97M-V's barriers are 13 kJ/mol (17%) off on average for molecules in water, and order 49 of 53 clearly different pairs rightly, but its differences are about as far off as the measured ones are large. Against films' etch rates it's 27 kJ/mol (30%) off for Si, Ge and their compounds, and 44 (54%) too low for metals' oxides. It orders only 24 of 35 clear pairs of films rightly, and wrongly makes nitride faster than silica in dilute HF, and Ge slower than Si in H₂O₂."], "members": [{"member": "SiF₂–NH in the ring SiF₂NH(SiH₂NH)", "ωB97M-V": 31.5, "PBE0-D3(BJ)": 34.0, "r²SCAN-D4": 27.3, "LC-ωPBE-D3(BJ)": 36.9, "CCSD(T)": 33.8, "ωB97M-V in C-PCM": 33.8}, {"member": "SiF₂–NH in the ring SiF₂NH(SiH₂NH)₂", "ωB97M-V": 71.8, "PBE0-D3(BJ)": 76.6, "r²SCAN-D4": 70.5, "LC-ωPBE-D3(BJ)": 76.5, "ωB97M-V in C-PCM": 65.8}, {"member": "SiF₂–NH in the ring SiF₂NH(SiH₂NH)₃", "ωB97M-V": 51.7, "PBE0-D3(BJ)": 63.7, "r²SCAN-D4": 49.0, "LC-ωPBE-D3(BJ)": 58.9, "ωB97M-V in C-PCM": 55.8}], "agreement": {"margin": 4.0, "all methods": {"on_each_member's_sign": {"agree": 3, "disagree": 0}, "on_each_pair's_order": {"agree": 3, "disagree": 0}}, "PBE0-D3(BJ) against ωB97M-V": {"on_each_member's_sign": {"agree": 3, "disagree": 0}, "on_each_pair's_order": {"agree": 3, "disagree": 0}, "mean_difference": 6.43, "mean_absolute_difference_as_percent_of_the_mean_size": 12.5, "mean_absolute_difference_in_changes_between_members_as_percent_of_their_mean_size": 23.6}, "r²SCAN-D4 against ωB97M-V": {"on_each_member's_sign": {"agree": 3, "disagree": 0}, "on_each_pair's_order": {"agree": 3, "disagree": 0}, "mean_difference": -2.73, "mean_absolute_difference_as_percent_of_the_mean_size": 5.3, "mean_absolute_difference_in_changes_between_members_as_percent_of_their_mean_size": 7.2}, "LC-ωPBE-D3(BJ) against ωB97M-V": {"on_each_member's_sign": {"agree": 3, "disagree": 0}, "on_each_pair's_order": {"agree": 3, "disagree": 0}, "mean_difference": 5.77, "mean_absolute_difference_as_percent_of_the_mean_size": 11.2, "mean_absolute_difference_in_changes_between_members_as_percent_of_their_mean_size": 6.2}, "ωB97M-V in C-PCM against ωB97M-V": {"on_each_member's_sign": {"agree": 3, "disagree": 0}, "on_each_pair's_order": {"agree": 3, "disagree": 0}, "mean_difference": 0.133, "mean_absolute_difference_as_percent_of_the_mean_size": 8.0, "mean_absolute_difference_in_changes_between_members_as_percent_of_their_mean_size": 25.1}}}]}